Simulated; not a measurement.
{"material": "F-43m ZnS(100) on I4/mmm Ba₄Sb₂O(001)", "family": "junctions of semiconductors and insulators", "design": {"substrate": "Ba4Sb2O", "film": "ZnS", "fit": 1}, "method": "One abrupt interface between two stoichiometric slabs in vacuum, at 0 K, with the film strained to the substrate. Indices are on the axes of each space group's standard setting. Each crystal was relaxed beforehand in r²SCAN+rVV10 in VASP. The learned potential PET-MAD ranked its faces and endings, and with D3 chose the arrangement, and but for magnetic metals and some other magnets set the film's thinning and inner displacements and each slab's far face, which DFT holds as they are. r²SCAN+rVV10 in our DFT code (PAW, 480 eV, dipole correction) relaxed up to 6 Å on each side of the interface, and the same atoms of each slab alone, for up to three pairs of endings. The values are those of the pair with the highest work of separation less the cost of its two cuts, which is the potential's less what the bare slabs gain in DFT. Band edges are those of the unstrained bulk crystals in HSE06, plus any spin–orbit shift from r²SCAN in VASP, lined up by the atoms' potentials in each slab's middle, and followed to the interface along any field there.", "check_against_measurements": {"summary": "The valence offsets were compared with published measurements on 103 pairs, whatever face was measured, and the conduction offsets on 40, many of them derived from measured gaps. They were 0.91 and 0.93 eV off (root mean square). Half of the valence offsets were within 0.38 eV, but 19 missed by over 1 eV, and the worst by 3.9 eV. Sorted afterwards, those with a face that is said to be made neutral by a partly filled plane, or with a warning of a field, did no better than predicting no change, and those with a gap of over 6 eV were about 1.2 eV off. The work and the dipole are unchecked. About a fifth of the library was added after this comparison: most of its magnets, ordered alloys and semimetals, every crystal of over 24 atoms, and those with Pr, Nd or a noble gas.", "properties": {"valence offset": {"bar": "missed, with a mean error in a change of 0.92 eV, against a bar of 0.35 and 1.76 for predicting no change", "least_change_taken_as_resolved": "0.95 eV"}, "conduction offset": {"bar": "missed, with a mean error in a change of 0.70 eV, against a bar of 0.35 and 1.42 for predicting no change", "least_change_taken_as_resolved": "0.95 eV"}}}, "known_limit": "Our DFT code often warns that a k-mesh, which is shifted off Γ, lacks the crystal's symmetry. For 107 bulk crystals with that warning, the HSE06 gaps were within 0.1 eV of VASP's. Its effect on the slabs is untested.", "warnings": ["Nothing tests how far the two crystals would react in time, or whether this interface could be grown. Other faces, endings or oxygen contents can give very different values."], "caution": "Some of these results are doubtful; see the notes after them.", "substrate": {"formula": "Ba4Sb2O", "space_group": "I4/mmm", "lattice_lengths_A": [5.251, 5.251, 18.231], "face": "(001)", "cells_in_the_ending": 1, "outer_planes_before_relaxing": "Ba, Sb at 0.6 Å", "on_the_relaxed_bare_face": "each element's outermost atom lies at a depth of 0.0 Å for Ba, 0.5 Å for Sb and 2.6 Å for O", "hse06_gap_eV": 0.96, "r2scan_rvv10_gap_without_spin_orbit_coupling_eV": 0.91, "spin_orbit_coupling_included": true, "bare_ionisation_energy_eV": 3.44, "bare_electron_affinity_eV": 2.49}, "film": {"formula": "ZnS", "space_group": "F-43m", "lattice_lengths_A": [5.37, 5.37, 5.37], "face": "(100)", "cells_in_the_ending": 2, "outer_planes_before_relaxing": "Zn, S₂ at 1.3 Å, Zn₂ at 2.7 Å", "on_the_relaxed_bare_face": "each element's outermost atom lies at a depth of 0.0 Å for Zn and 0.2 Å for S", "note": "The lattice lengths are the unstrained crystal's, and the bare levels the strained film's.", "hse06_gap_eV": 3.4, "r2scan_rvv10_gap_without_spin_orbit_coupling_eV": 2.7, "spin_orbit_coupling_included": true, "bare_ionisation_energy_eV": 6.24, "bare_electron_affinity_eV": 2.83}, "fit": "2 cells of ZnS(100) on 1 of Ba₄Sb₂O(001), with [001] along [010], in 27.6 Å² and 49 atoms; the film is strained by −2.2% and −2.2% in the plane and +2.7% along its normal", "values": {"valence_offset_eV": -2.0, "conduction_offset_eV": 0.45, "work_of_separation_J_per_m2": 1.44, "shortest_distance_across_A": 2.53, "interface_dipole_eV": 0.8, "alignment": "straddling (type I), with the lower conduction edge in Ba₄Sb₂O and the higher valence edge in Ba₄Sb₂O"}, "standard_errors": {}, "definitions": {"valence_offset_eV": "The film's valence edge less the substrate's.", "conduction_offset_eV": "The film's conduction edge less the substrate's.", "work_of_separation_J_per_m2": "The energy to part the interface into two relaxed slabs, with the film still strained.", "shortest_distance_across_A": "The shortest distance between an atom of the substrate and one of the film.", "interface_dipole_eV": "How far joining raises the film's levels against the substrate's, from where a common vacuum level puts them."}, "search": ["the learned potential PET-MAD, with D3's dispersion, relaxed 32 placings of 2 pairs of endings, and has a work of separation of 1.48 J/m² for this one", "Ba₄Sb₂O ends, before relaxing and in one cell of its face, in Ba, Sb at 0.6 Å", "ZnS(100) is made neutral by a partly filled outer plane, and ends, before relaxing and in 2 cells of its face, in Zn, S₂ at 1.3 Å, Zn₂ at 2.7 Å"], "other_endings": ["in the same DFT with ZnS ending in S, Zn₂ at 1.3 Å, S₂ at 2.7 Å, which ranks 1.39 J/m² behind: valence offset −3.59 eV, conduction offset −1.14 eV, dipole +1.06 eV and work of separation 0.33 J/m², with a bare ionisation energy of 8.10 eV for ZnS and S–Ba nearest across (its joined cell's furthest atom, of Zn, moved 0.33 Å; less sure, for a field in a slab and charge in r²SCAN's own bands)"], "bonding": "shortest distance across 2.53 Å (Zn–Sb, the film's atom first); contacts within 1.17 times their covalent radii and 0.7 Å of both atoms' shortest: Zn–Sb 3.6 per nm² at 2.53 Å, S–Ba 7.3 per nm² at 3.10 Å", "structure": {"cell_A": [[5.251, 0.0, 0.0], [0.0, 5.251, 0.0], [0.0, 0.0, 57.6]], "symbols": "Ba Sb Ba Ba O Sb Ba Ba Sb Ba Ba O Sb Ba Ba Sb Ba Ba O Sb Ba Zn S S Zn Zn S S Zn Zn S S Zn Zn S S Zn Zn S S Zn Zn S S Zn Zn S S Zn", "substrate_atoms": 21, "positions_from_the_learned_potential_A": [[5.25, 0.0, 6.74], [2.63, 2.63, 7.31], [2.62, 5.25, 9.72], [0.0, 2.63, 9.73], [0.01, 0.0, 9.38], [2.63, 2.63, 12.36], [0.0, 0.0, 12.96], [2.63, 2.63, 15.86], [5.25, 5.25, 16.46], [0.0, 2.63, 18.97], [2.63, 0.0, 18.97], [2.63, 2.63, 18.97], [0.0, 0.0, 21.48], [2.63, 2.63, 22.08], [5.25, 5.25, 24.98], [2.63, 2.63, 25.58], [2.62, 0.01, 28.01], [0.01, 2.62, 28.01], [5.25, 5.25, 27.68], [2.68, 2.68, 30.49], [5.12, 5.13, 31.75], [4.39, 1.78, 50.86], [0.62, 3.26, 50.63], [2.91, 0.29, 50.63], [4.39, 4.4, 49.21], [1.76, 1.77, 49.21], [0.44, 0.47, 47.82], [3.09, 3.07, 47.82], [4.39, 1.77, 46.43], [1.76, 4.4, 46.45], [0.45, 3.08, 45.07], [3.08, 0.46, 45.07], [4.39, 4.4, 43.69], [1.77, 1.77, 43.69], [0.45, 0.46, 42.31], [3.08, 3.08, 42.31], [4.39, 1.77, 40.93], [1.77, 4.4, 40.93], [0.45, 3.08, 39.55], [3.08, 0.46, 39.55], [4.39, 4.4, 38.19], [1.78, 1.78, 38.18], [0.45, 0.46, 36.81], [3.08, 3.09, 36.79], [4.4, 1.75, 35.43], [1.75, 4.4, 35.43], [0.41, 3.1, 34.01], [3.1, 0.42, 34.01], [2.2, 2.21, 32.93]], "relaxed_positions_A": [[5.25, 0.0, 6.74], [2.63, 2.63, 7.31], [2.62, 5.25, 9.72], [0.0, 2.63, 9.73], [0.01, 0.0, 9.38], [2.63, 2.63, 12.36], [0.0, 0.0, 12.96], [2.63, 2.63, 15.86], [5.25, 5.25, 16.46], [0.0, 2.63, 18.97], [2.63, 0.0, 18.97], [2.63, 2.63, 18.97], [0.0, 0.0, 21.48], [2.63, 2.63, 22.08], [5.25, 5.25, 24.98], [2.63, 2.63, 25.58], [2.62, 0.01, 28.0], [0.01, 2.62, 28.0], [5.25, 5.25, 27.67], [2.68, 2.69, 30.5], [5.14, 5.14, 31.74], [4.39, 1.77, 50.87], [0.62, 3.26, 50.64], [2.91, 0.29, 50.64], [4.38, 4.4, 49.22], [1.76, 1.77, 49.22], [0.44, 0.47, 47.83], [3.09, 3.07, 47.83], [4.39, 1.77, 46.44], [1.76, 4.39, 46.46], [0.45, 3.08, 45.08], [3.08, 0.46, 45.08], [4.39, 4.39, 43.7], [1.76, 1.77, 43.7], [0.45, 0.46, 42.32], [3.08, 3.08, 42.32], [4.39, 1.77, 40.94], [1.76, 4.39, 40.94], [0.45, 3.08, 39.56], [3.08, 0.46, 39.56], [4.38, 4.39, 38.18], [1.77, 1.78, 38.18], [0.45, 0.46, 36.82], [3.08, 3.08, 36.79], [4.39, 1.74, 35.43], [1.73, 4.4, 35.43], [0.4, 3.1, 34.02], [3.09, 0.41, 34.02], [2.22, 2.23, 32.95]], "largest_force_eV_per_A": 0.02}, "notes_on_the_results": {"warnings": ["ZnS's bare levels, and so the dipole, are those of its partly filled plane, and may be far from a real surface's. So may the line-up, where the crystals hardly bond.", "The crystals have begun to react or mix, and the values include that. These atoms have lost at least half of their shortest bonds to their own crystal, and are bonded to the other: 1 Ba of Ba₄Sb₂O (from O to S)."]}, "run_times": ["structure search with the learned potential PET-MAD and D3 (49 atoms): 154 s on 16 vCPUs (AMD EPYC).", "r²SCAN+rVV10 potentials and edges of a bulk crystal in our DFT code, 2 runs (2 to 7 atoms): 4 to 7 s each on 16 vCPUs (AMD EPYC).", "HSE06 band edges of a bulk crystal in our DFT code, 2 runs (2 to 7 atoms): 7 to 9 s each on 16 vCPUs (AMD EPYC, Intel Xeon).", "r²SCAN+rVV10 relaxation of a slab in our DFT code, 5 runs (21 to 49 atoms): 46 to 279 s each on 16 vCPUs (AMD EPYC, Intel Xeon).", "r²SCAN+rVV10 single point of a slab in our DFT code, 5 runs (21 to 49 atoms): 11 to 58 s each on 16 vCPUs (AMD EPYC, Intel Xeon)."]}